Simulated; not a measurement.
{"material": "Pm-3m FeCo(110) on Fd-3m ZnCr₂O₄(110)", "family": "metals on semiconductors and insulators", "design": {"substrate": "ZnCr2O4", "film": "FeCo", "fit": 1}, "method": "One abrupt interface between two stoichiometric slabs in vacuum, at 0 K, with the film strained to the substrate. Indices are on the axes of each space group's standard setting. Each crystal was relaxed beforehand in r²SCAN+rVV10 in VASP. The learned potential PET-MAD ranked its faces and endings, and with D3 chose the arrangement, and but for magnetic metals and some other magnets set the film's thinning and inner displacements and each slab's far face, which DFT holds as they are. r²SCAN+rVV10 in our DFT code (PAW, 480 eV, dipole correction) relaxed up to 6 Å on each side of the interface, and the same atoms of each slab alone, for up to three pairs of endings. The values are those of the pair with the highest work of separation less the cost of its two cuts, which is the potential's less what the bare slabs gain in DFT. Band edges are those of the unstrained bulk crystals in HSE06, plus any spin–orbit shift from r²SCAN in VASP, lined up by the atoms' potentials in each slab's middle, and followed to the interface along any field there.", "check_against_measurements": {"summary": "The barriers were compared with published measurements on 249 pairs, whatever face was measured and with a pair's two barriers related by its measured gap, and were 0.45 eV off for electrons and 0.53 for holes (root mean square), with the largest misses on wide gaps. Their differences between two substrates under one metal beat predicting none, though for electrons only narrowly without the gaps of over 5 eV, but those between two metals on one substrate didn't: they were 0.44 eV off against 0.38, though 70% of those measured at 0.2 eV or more had the right sign. The works were compared with those of 62 pairs, mostly from liquid drops on ceramics or glass and then raised by 28% (the median by which the solid metals' calculated surface energies exceed their liquids' measured surface tensions), and were 0.76 J/m² too high on average, most of all on nitrides, SiC and diamond, and their differences were worse than predicting none (1.04 against 0.54 J/m²). The dipole is unchecked. Where two metals' barriers were calculated to differ by 0.65 eV or more, the measured difference was typically a third of that, so a ranking of metals is the calculation's, and may not hold in real contacts. The 25 electron barriers that were calculated at 0.6 eV or less, with 1.5 eV or more for holes, were 0.5 eV too low on average. About a fifth of the library was added after this comparison: most of its magnets, ordered alloys and semimetals, every crystal of over 24 atoms, and those with Pr, Nd or a noble gas. Eleven electron barriers with those metals, seven of them Cr's, were then 0.77 eV off, or 0.43 without Cr on BN, which was 2.2 eV too low. Three more were stopped unfinished.", "properties": {"electron barrier": {"bar": "missed, with an error in a change of substrate of 0.63 eV, against a bar of 0.40 and 1.31 for predicting no change", "least_change_taken_as_resolved": "0.65 eV"}, "hole barrier": {"bar": "missed, with an error in a change of substrate of 0.80 eV, against a bar of 0.40 and 1.71 for predicting no change", "least_change_taken_as_resolved": "0.8 eV"}}, "failed": {"a barrier's change between two metals on one substrate": "an error of 0.44 eV, against a bar of 0.40 and 0.38 for predicting no change", "work of separation": "an error in a change of 1.04 J/m², against a bar of 0.45 and 0.54 for predicting no change"}}, "known_limit": "Against measurements of liquid metals on crystals with a gap, this method's works of separation did worse than predicting no change. They are those of ideal, clean faces, and can be many times the measured ones, above all on diamond, SiC and nitrides.", "warnings": ["HSE06 can miss a magnet's gap by over 1 eV. It makes those of iron(III)'s and chromium(III)'s oxides too wide, and those of manganese(II)'s compounds too narrow.", "Only one relative direction of the two magnets' spins was tried.", "Nothing tests how far the two crystals would react in time, or whether this interface could be grown. Other faces, endings or oxygen contents can give very different values."], "caution": "Some of these results are doubtful; see the notes after them.", "substrate": {"formula": "ZnCr2O4", "space_group": "Fd-3m", "lattice_lengths_A": [8.343, 8.343, 8.243], "face": "(110)", "cells_in_the_ending": 1, "outer_planes_before_relaxing": "CrO₂, Zn₂Cr₂O₄ at 1.6 Å, Cr₂O₄ at 3.1 Å (the cut goes through a plane of Cr₂O₄, and leaves it partly filled, with CrO₂)", "on_the_relaxed_bare_face": "each element's outermost atom lies at a depth of 0.0 Å for O, 0.3 Å for Cr and 1.4 Å for Zn", "space_group_note": "The group is that without the spins. The cell was relaxed in a magnetic order of lower symmetry.", "hse06_gap_eV": 4.26, "r2scan_rvv10_gap_without_spin_orbit_coupling_eV": 2.34, "spin_orbit_coupling_included": false, "bare_ionisation_energy_eV": 6.99, "bare_electron_affinity_eV": 2.73}, "film": {"formula": "FeCo", "space_group": "Pm-3m", "lattice_lengths_A": [2.828, 2.828, 2.828], "face": "(110)", "cells_in_the_ending": 1, "outer_planes_before_relaxing": "FeCo, FeCo at 2.0 Å", "on_the_relaxed_bare_face": "each element's outermost atom lies at a depth of 0.0 Å for Fe and 0.0 Å for Co", "note": "The lattice lengths are the unstrained crystal's, and the bare levels the strained film's.", "bare_work_function_eV": 4.89}, "fit": "4 cells of FeCo(110) on 1 of ZnCr₂O₄(110), with [001] along [1-10], in 48.6 Å² and 146 atoms; the film is strained by +4.3% and +3.1% in the plane and −4.0% along its normal", "values": {"electron_barrier_eV": 2.31, "hole_barrier_eV": 1.94, "work_of_separation_J_per_m2": 2.03, "shortest_distance_across_A": 1.9, "interface_dipole_eV": -0.15}, "standard_errors": {}, "definitions": {"electron_barrier_eV": "The substrate's conduction edge less the Fermi level.", "hole_barrier_eV": "The Fermi level less the substrate's valence edge.", "work_of_separation_J_per_m2": "The energy to part the interface into two relaxed slabs, with the film still strained.", "shortest_distance_across_A": "The shortest distance between an atom of the substrate and one of the film.", "interface_dipole_eV": "How far joining raises the film's levels against the substrate's, from where a common vacuum level puts them."}, "search": ["the learned potential PET-MAD, with D3's dispersion, relaxed 32 placings, and has a work of separation of 2.54 J/m² for this one", "ZnCr₂O₄ ends, before relaxing and in one cell of its face, in CrO₂, Zn₂Cr₂O₄ at 1.6 Å, Cr₂O₄ at 3.1 Å (the cut goes through a plane of Cr₂O₄, and leaves it partly filled, with CrO₂)", "FeCo ends, before relaxing and in one cell of its face, in FeCo, FeCo at 2.0 Å", "the potential has no spin, and was given Ga in place of Cr, Cr in place of Fe and Ni in place of Co", "in the search, ferromagnetic FeCo kept its bulk's structure throughout"], "other_endings": [], "bonding": "shortest distance across 1.90 Å (Co–O, the film's atom first); contacts within 1.17 times their covalent radii and 0.7 Å of both atoms' shortest: Co–O 4.1 per nm² at 1.90–1.95 Å, Fe–O 8.2 per nm² at 1.93–2.19 Å, Fe–Cr 8.2 per nm² at 2.35–2.81 Å, Co–Cr 4.1 per nm² at 2.49–2.91 Å, Co–Zn 2.1 per nm² at 2.66 Å", "magnetism": ["bulk ZnCr₂O₄ is antiferromagnetic, with 2.8 µB on Cr, which came lowest from 2 collinear starts in VASP's r²SCAN before it was relaxed, by 16 meV for each magnetic atom; longer and non-collinear orders weren't tried, and the real crystal's may differ", "in our DFT code's spheres, which differ from VASP's, its magnetic atoms nearest the interface have 2.6 µB on Cr, against 2.1 µB on Cr at the bare face; inside the slab they have 2.4 µB on Cr", "ZnCr₂O₄'s cells are counted as magnetic ones, and its slab's moments needn't cancel", "ZnCr₂O₄'s edges leave out spin–orbit coupling", "with spins started as in the bulk, the joined cell has 116.0 µB, and its parts 116.8"], "moments_of_the_structures_atoms_bohr_magnetons": [0.04, -2.11, 0.03, 0.0, -0.0, 2.2, 2.2, 0.01, -0.0, -0.0, 0.01, -0.01, 0.03, -2.3, -2.35, 0.01, -0.0, 0.0, 0.0, 2.36, 2.36, -0.02, 0.01, 0.01, -0.02, 0.01, 0.01, -2.4, -2.39, 0.01, 0.01, 0.0, -0.0, 2.4, 2.4, -0.01, -0.01, -0.01, -0.01, 0.01, 0.01, -2.4, -2.4, 0.01, 0.01, 0.0, -0.0, 2.4, 2.4, -0.01, -0.01, -0.01, -0.01, 0.01, 0.01, -2.4, -2.4, 0.01, 0.01, 0.0, -0.0, 2.4, 2.4, -0.01, -0.01, -0.01, -0.01, 0.01, 0.01, -2.4, -2.38, 0.01, 0.01, -0.0, 0.0, 2.39, 2.39, -0.02, 0.0, 0.0, -0.02, 0.01, -0.01, -2.34, -2.33, 0.01, 0.01, -0.01, 0.0, 2.35, 2.35, 0.04, -0.02, -0.02, 0.04, 0.11, -2.57, 0.14, 3.18, 2.01, 3.08, 1.96, 3.1, 1.95, 3.09, 1.96, 3.08, 1.94, 2.82, 1.93, 3.18, 2.01, 3.08, 1.96, 3.1, 1.95, 3.13, 1.96, 3.1, 1.95, 3.21, 1.96, 3.18, 2.01, 3.08, 1.95, 3.1, 1.95, 3.09, 1.95, 3.08, 1.91, 2.82, 1.84, 3.18, 2.01, 3.08, 1.95, 3.1, 1.95, 3.13, 1.95, 3.1, 1.95, 3.21, 1.89], "structure": {"cell_A": [[5.899, 0.0, 0.0], [0.0, 8.243, 0.0], [0.0, 0.0, 44.8]], "symbols": "O Cr O Zn Zn Cr Cr O O O O O O Cr Cr O O Zn Zn Cr Cr O O O O O O Cr Cr O O Zn Zn Cr Cr O O O O O O Cr Cr O O Zn Zn Cr Cr O O O O O O Cr Cr O O Zn Zn Cr Cr O O O O O O Cr Cr O O Zn Zn Cr Cr O O O O O O Cr Cr O O Zn Zn Cr Cr O O O O O Cr O Fe Co Fe Co Fe Co Fe Co Fe Co Fe Co Fe Co Fe Co Fe Co Fe Co Fe Co Fe Co Fe Co Fe Co Fe Co Fe Co Fe Co Fe Co Fe Co Fe Co Fe Co Fe Co Fe Co Fe Co", "substrate_atoms": 98, "positions_from_the_learned_potential_A": [[0.01, 5.86, 6.51], [0.0, 4.18, 6.94], [0.0, 2.3, 6.91], [0.0, 7.15, 7.93], [2.95, 4.94, 8.53], [1.34, 1.93, 8.32], [4.56, 1.94, 8.31], [4.37, 0.11, 8.24], [4.51, 3.94, 8.28], [1.39, 3.94, 8.28], [1.53, 0.11, 8.24], [5.9, 2.18, 9.68], [2.95, 1.99, 9.42], [2.95, 8.19, 9.5], [5.9, 4.13, 9.77], [5.9, 6.06, 9.81], [2.95, 6.27, 9.83], [2.95, 3.04, 11.14], [0.0, 0.93, 11.21], [4.44, 6.22, 11.16], [1.46, 6.22, 11.16], [1.36, 4.21, 11.18], [1.64, 8.16, 11.15], [4.26, 8.16, 11.15], [4.54, 4.21, 11.18], [2.95, 6.26, 12.49], [5.9, 6.11, 12.49], [0.0, 4.12, 12.63], [2.95, 0.0, 12.63], [2.95, 1.99, 12.77], [0.0, 2.13, 12.77], [0.0, 7.21, 14.1], [2.95, 5.15, 14.1], [1.47, 2.06, 14.1], [4.42, 2.06, 14.1], [4.28, 0.07, 14.1], [4.56, 4.05, 14.1], [1.33, 4.05, 14.1], [1.62, 0.07, 14.1], [0.0, 2.13, 15.44], [2.95, 1.99, 15.44], [2.95, 0.0, 15.58], [0.0, 4.12, 15.58], [0.0, 6.11, 15.72], [2.95, 6.26, 15.72], [2.95, 3.09, 17.05], [0.0, 1.03, 17.05], [4.42, 6.18, 17.05], [1.47, 6.18, 17.05], [1.33, 4.2, 17.05], [1.62, 8.17, 17.05], [4.28, 8.17, 17.05], [4.56, 4.2, 17.05], [2.95, 6.26, 18.39], [5.9, 6.11, 18.39], [0.0, 4.12, 18.53], [2.95, 0.0, 18.53], [2.95, 1.99, 18.67], [0.0, 2.13, 18.67], [0.0, 7.21, 20.0], [2.95, 5.15, 20.0], [1.47, 2.06, 20.0], [4.42, 2.06, 20.0], [4.28, 0.07, 20.0], [4.56, 4.05, 20.0], [1.33, 4.05, 20.0], [1.62, 0.07, 20.0], [0.0, 2.13, 21.34], [2.95, 1.99, 21.34], [2.95, 0.0, 21.48], [0.0, 4.12, 21.48], [0.0, 6.11, 21.62], [2.95, 6.26, 21.62], [2.95, 3.06, 22.94], [5.89, 0.96, 22.91], [4.42, 6.21, 22.94], [1.47, 6.21, 22.94], [1.35, 4.2, 22.93], [1.64, 8.16, 22.97], [4.26, 8.15, 22.98], [4.54, 4.21, 22.91], [2.93, 6.26, 24.3], [5.89, 6.07, 24.32], [5.87, 4.07, 24.27], [2.95, 8.2, 24.55], [3.01, 2.02, 24.65], [5.88, 2.14, 24.55], [5.88, 7.27, 26.03], [2.85, 5.11, 25.81], [1.49, 2.02, 25.78], [4.51, 1.99, 25.95], [4.31, 0.12, 25.91], [4.47, 4.02, 25.74], [1.27, 3.97, 25.81], [1.51, 0.16, 25.83], [2.54, 2.05, 27.57], [5.74, 4.84, 26.85], [2.64, 6.07, 27.62], [1.12, 3.52, 38.29], [2.6, 5.58, 38.29], [1.12, 5.58, 36.37], [2.6, 3.52, 36.37], [1.12, 3.52, 34.46], [2.6, 5.58, 34.46], [1.12, 5.58, 32.54], [2.6, 3.52, 32.54], [1.12, 3.52, 30.62], [2.6, 5.58, 30.62], [1.12, 5.58, 28.7], [2.6, 3.52, 28.7], [1.12, 7.64, 38.29], [2.6, 1.46, 38.29], [1.12, 1.46, 36.37], [2.6, 7.64, 36.37], [1.12, 7.64, 34.46], [2.6, 1.46, 34.46], [1.12, 1.46, 32.54], [2.6, 7.64, 32.54], [1.12, 7.64, 30.62], [2.6, 1.46, 30.62], [1.12, 1.46, 28.7], [2.6, 7.64, 28.7], [4.07, 3.52, 38.29], [5.55, 5.58, 38.29], [4.07, 5.58, 36.37], [5.55, 3.52, 36.37], [4.07, 3.52, 34.46], [5.55, 5.58, 34.46], [4.07, 5.58, 32.54], [5.55, 3.52, 32.54], [4.07, 3.52, 30.62], [5.55, 5.58, 30.62], [4.07, 5.58, 28.7], [5.55, 3.52, 28.7], [4.07, 7.64, 38.29], [5.55, 1.46, 38.29], [4.07, 1.46, 36.37], [5.55, 7.64, 36.37], [4.07, 7.64, 34.46], [5.55, 1.46, 34.46], [4.07, 1.46, 32.54], [5.55, 7.64, 32.54], [4.07, 7.64, 30.62], [5.55, 1.46, 30.62], [4.07, 1.46, 28.7], [5.55, 7.64, 28.7]], "relaxed_positions_A": [[0.01, 5.86, 6.51], [0.0, 4.18, 6.94], [0.0, 2.3, 6.91], [0.0, 7.15, 7.93], [2.95, 4.94, 8.53], [1.34, 1.93, 8.32], [4.56, 1.94, 8.31], [4.37, 0.11, 8.24], [4.51, 3.94, 8.28], [1.39, 3.94, 8.28], [1.53, 0.11, 8.24], [5.9, 2.18, 9.68], [2.95, 1.99, 9.42], [2.95, 8.19, 9.5], [5.9, 4.13, 9.77], [5.9, 6.06, 9.81], [2.95, 6.27, 9.83], [2.95, 3.04, 11.14], [0.0, 0.93, 11.21], [4.44, 6.22, 11.16], [1.46, 6.22, 11.16], [1.36, 4.21, 11.18], [1.64, 8.16, 11.15], [4.26, 8.16, 11.15], [4.54, 4.21, 11.18], [2.95, 6.26, 12.49], [5.9, 6.11, 12.49], [0.0, 4.12, 12.63], [2.95, 0.0, 12.63], [2.95, 1.99, 12.77], [0.0, 2.13, 12.77], [0.0, 7.21, 14.1], [2.95, 5.15, 14.1], [1.47, 2.06, 14.1], [4.42, 2.06, 14.1], [4.28, 0.07, 14.1], [4.56, 4.05, 14.1], [1.33, 4.05, 14.1], [1.62, 0.07, 14.1], [0.0, 2.13, 15.44], [2.95, 1.99, 15.44], [2.95, 0.0, 15.58], [0.0, 4.12, 15.58], [0.0, 6.11, 15.72], [2.95, 6.26, 15.72], [2.95, 3.09, 17.05], [0.0, 1.03, 17.05], [4.42, 6.18, 17.05], [1.47, 6.18, 17.05], [1.33, 4.2, 17.05], [1.62, 8.17, 17.05], [4.28, 8.17, 17.05], [4.56, 4.2, 17.05], [2.95, 6.26, 18.39], [5.9, 6.11, 18.39], [0.0, 4.12, 18.53], [2.95, 0.0, 18.53], [2.95, 1.99, 18.67], [0.0, 2.13, 18.67], [0.0, 7.21, 20.0], [2.95, 5.15, 20.0], [1.47, 2.06, 20.0], [4.42, 2.06, 20.0], [4.28, 0.07, 20.0], [4.56, 4.05, 20.0], [1.33, 4.05, 20.0], [1.62, 0.07, 20.0], [0.0, 2.13, 21.34], [2.95, 1.99, 21.34], [2.95, 0.0, 21.48], [0.0, 4.12, 21.48], [0.0, 6.11, 21.62], [2.95, 6.26, 21.62], [2.95, 3.08, 22.94], [5.9, 0.98, 22.95], [4.43, 6.2, 22.95], [1.47, 6.2, 22.95], [1.35, 4.2, 22.91], [1.63, 8.17, 22.96], [4.26, 8.17, 22.97], [4.55, 4.2, 22.91], [2.95, 6.29, 24.27], [5.9, 6.09, 24.31], [5.9, 4.08, 24.32], [2.95, 8.25, 24.53], [2.95, 2.0, 24.58], [5.9, 2.11, 24.57], [5.9, 7.27, 26.03], [2.95, 5.09, 25.72], [1.47, 2.03, 25.87], [4.43, 2.03, 25.88], [4.33, 0.11, 25.89], [4.56, 4.01, 25.75], [1.33, 4.01, 25.75], [1.56, 0.11, 25.89], [2.94, 1.92, 27.26], [5.9, 4.72, 26.97], [2.95, 5.5, 27.6], [1.48, 2.99, 38.34], [2.95, 5.05, 38.34], [1.48, 5.05, 36.42], [2.95, 2.99, 36.42], [1.48, 2.99, 34.5], [2.95, 5.05, 34.5], [1.47, 5.05, 32.57], [2.95, 2.98, 32.55], [1.47, 2.97, 30.58], [2.95, 5.06, 30.71], [1.47, 5.06, 28.77], [2.95, 3.07, 28.77], [1.48, 7.11, 38.34], [2.95, 0.93, 38.34], [1.48, 0.93, 36.42], [2.95, 7.11, 36.42], [1.48, 7.11, 34.5], [2.95, 0.93, 34.5], [1.47, 0.93, 32.52], [2.95, 7.12, 32.55], [1.48, 7.14, 30.57], [2.95, 0.93, 30.53], [1.44, 0.9, 28.44], [2.95, 7.12, 28.68], [4.43, 2.99, 38.34], [5.9, 5.05, 38.34], [4.43, 5.05, 36.42], [5.9, 2.99, 36.42], [4.43, 2.99, 34.5], [5.9, 5.05, 34.5], [4.43, 5.05, 32.57], [5.9, 2.97, 32.56], [4.43, 2.97, 30.58], [5.9, 5.03, 30.65], [4.42, 5.07, 28.77], [5.9, 2.9, 28.68], [4.43, 7.11, 38.34], [5.9, 0.93, 38.34], [4.43, 0.93, 36.42], [5.9, 7.11, 36.42], [4.43, 7.11, 34.5], [5.9, 0.93, 34.5], [4.43, 0.93, 32.52], [5.9, 7.12, 32.55], [4.42, 7.14, 30.57], [5.9, 0.9, 30.53], [4.47, 0.9, 28.45], [5.9, 7.07, 28.69]], "largest_force_eV_per_A": 0.072}, "notes_on_the_results": {"warnings": ["The slab of ZnCr₂O₄ carries a field, by which its levels are put 0.14 eV higher at the interface than in its middle. The values are less sure for that.", "Alone, the slab of ZnCr₂O₄ has states deep in its gap, as a face that isn't fully reconstructed does. Its bare levels, the dipole and the work may therefore be far from a real surface's, and so may the line-up where the crystals hardly bond.", "The joined cell has rearranged, moving an atom of O in ZnCr₂O₄ by 3.0 Å, and another search could end elsewhere.", "The crystals have begun to react or mix, and the values include that. These atoms have lost at least half of their shortest bonds to their own crystal, and are bonded to the other: 1 Cr of ZnCr₂O₄ (from O to Fe) and 1 O of ZnCr₂O₄ (from Cr to Fe)."]}, "run_times": ["structure search with the learned potential PET-MAD and D3 (146 atoms): 464 s on 16 vCPUs (AMD EPYC).", "r²SCAN+rVV10 potentials and edges of a bulk crystal in our DFT code (14 atoms): 23 s on 16 vCPUs (AMD EPYC).", "HSE06 band edges of a bulk crystal in our DFT code (14 atoms): 87 s on 16 vCPUs (AMD EPYC).", "r²SCAN+rVV10 relaxation of a slab in our DFT code, 4 runs (48 to 146 atoms): 118 to 4,089 s each on 16 vCPUs (AMD EPYC).", "r²SCAN+rVV10 single point of a slab in our DFT code (146 atoms): 1,001 s on 60 vCPUs (AMD EPYC).", "r²SCAN+rVV10 single point of a slab in our DFT code, 2 runs (48 to 98 atoms): 39 to 281 s each on 16 vCPUs (AMD EPYC)."]}